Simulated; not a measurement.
{"property": "nucleation of a metal on a surface: a small cluster, flat against heaped", "metal": "Pd", "atoms": 4, "substrate": "bare β-Mo₂N(001)", "series": ["Pd clusters on bare β-Mo₂N(001), by the number of atoms", "Clusters of 4 atoms on bare β-Mo₂N(001), by the metal", "Clusters of 4 Pd atoms, by the substrate"], "slab": "The slab was cut from the bulk crystal, with 4 atomic layers. The lowest 2 are held at the bulk's places. Its cell has 96 atoms. In r²SCAN+rVV10 this slab is slightly lower with weak magnetic moments, which may be an artefact of the functional.", "method": "Plane-wave PAW DFT, with a dipole correction, a 3×3 k-mesh and 0.15 eV of Gaussian smearing, from which the energies are extrapolated to none. PBEsol (cutoff 510 eV) chose the structures. r²SCAN+rVV10 (510 eV) and RPBE (510 eV) relaxed those again wherever they give a value, with no wider search. All are on r²SCAN+rVV10's lattice. In the DFT code each final energy had a search for lower electronic states with collinear spins, which doesn't try every magnetic order. There is no spin–orbit, zero-point or thermal term, and no vibrations were calculated. The free atom is in each method's lowest state, which needn't be the real atom's.", "search": "The learned potentials PET-MAD-S v1.6.0 and PET-OMat-S v1.0.0 (with D3) and a third one relaxed 450 random, grown and altered starts, and any that split or came within 4.3 Å of its periodic image was dropped. PBEsol at 450 eV on a 2×2 k-mesh shifted off Γ began to relax 19 of their low structures, and went on with 7, of which 2 had the full settings. A potential also chose some of the relaxations' steps, but every structure here ends on DFT's own forces (at most 0.06 eV/Å, or 0.08 in the other relaxed methods).", "definitions": "A cluster is heaped if an atom sits on top of others, or stands over 1.2 Å above one and clearly further from the slab, so an upright one counts. Any other is called flat, and can be tilted, puckered or even three-dimensional. Either may be a saddle. One under which a bond of the slab has parted counts apart, as reacted. Reactions, alloying and defects weren't searched for. But for their difference, the energies are of the lower of flat and heaped, and a positive binding is a gain.", "known_errors": "This method missed our own marks against measurements. In r²SCAN+rVV10, dimers' binding on metals had a median error of 47% (0.09 eV; always guessing the measured median gives 34%), too strong in 6 of 14, with the right sign in 10 of 11 changes over 0.1 eV. Lone atoms' binding, nearly all on metals, had a median error of 26% (0.53 eV; always guessing the measured median gives 15%), too strong in 21 of 26, with the right sign in 48 of 62 changes over 0.1 eV. Whether the flat cluster of six is the lower gave the observed wetting in 50 of 59 pairs, and wrongly said 'wets' in 9 and 'does not wet' in 0, while guessing that metals alone are wetted gets 50. No nitride, silica or passivated face was among these. A search of twice the effort from another seed, on 25 random pairs of this sort, ended over 0.1 eV lower for 8 of 129 structures and as much higher for 1 (by at most 1.2 eV, or 11% of that one's binding against free atoms). It found 6 forms that the first hadn't, and missed 3. With a denser mesh (and a metal one layer thicker) or a wider sheet, the binding per atom of 12 clusters of four against free atoms moved by at most 0.09 eV (2%). Heaped less flat moved by at most 0.11 eV (10% of its mean size), but for one case whose new search missed the lowest heap, by 2.0 eV.", "doubts": ["Bulk Pd is magnetic in r²SCAN+rVV10 and RPBE, which the real metal isn't.", "Some of these results are doubtful; see the notes after them."], "energies_eV": {"heaped less flat, for the whole cluster (positive if flat is lower)": {"PBEsol": 2.1, "r²SCAN+rVV10": 2.12, "RPBE": 1.91}, "binding per atom, against lone adatoms": {"PBEsol": -0.06, "r²SCAN+rVV10": -0.03, "RPBE": -0.13}, "binding of the last atom, against a lone adatom": {"PBEsol": 0.32, "r²SCAN+rVV10": 0.39, "RPBE": 0.24}, "energy per atom over the bulk metal": {"PBEsol": 0.04, "r²SCAN+rVV10": 0.08, "RPBE": -0.11}, "binding per atom, against free atoms": {"PBEsol": 4.4, "r²SCAN+rVV10": 4.36, "RPBE": 3.21}, "binding against two clusters, of 2 and 2 atoms": {"PBEsol": 1.58}}, "agreement_on_the_sign": {"heaped less flat, for the whole cluster (positive if flat is lower)": "all 3 methods agree", "binding per atom, against lone adatoms": "too close to tell, as a value is within 0.04 eV of zero"}, "structures_in_PBEsol": {"surface_cell_ang": [[12.01, 0.0], [0.0, 12.01]], "flat": {"shape": "planar", "raised_atoms": 0, "distances_between_neighbours_ang": [2.74, 2.81, 2.84], "each_atom's_nearest_in_the_slab_ang": ["Mo 2.64, Mo 2.67, Mo 2.76, Mo 2.88", "N 2.08", "Mo 2.67, Mo 2.71, Mo 2.72, Mo 2.79", "Mo 2.65, Mo 2.68, Mo 2.79, Mo 2.85"], "heights_over_the_clean_slab's_highest_atom_but_H_ang": [1.48, 1.74, 1.46, 1.47], "largest_move_of_a_slab_atom_but_H_ang": 0.33, "bader_charge_e": -1.58, "atoms'_Hirshfeld_moments_muB": [0.0, 0.0, 0.0, 0.0], "moment_of_the_cell_muB": 0.0, "work_function_eV": 4.25, "binding_within_the_cluster_lifted_off_and_frozen_eV": 4.05, "binding_of_that_frozen_cluster_to_the_slab_eV": 13.56, "distance_to_its_periodic_image_ang": 6.4, "atoms_from_its_middle_ang": ["Pd 0.73 2.80 -0.06", "Pd 0.60 0.00 0.20", "Pd -2.12 0.01 -0.08", "Pd 0.78 -2.81 -0.07"], "nearest_slab_atoms_ang": ["N 0.80 -0.02 -1.86", "Mo 2.31 1.59 -1.79", "Mo -0.84 -1.61 -1.77", "Mo -0.74 1.50 -1.87", "Mo 2.25 -1.53 -1.91", "Mo -3.66 1.45 -1.81", "Mo -0.68 4.41 -1.81", "Mo 2.24 -4.44 -1.80", "Mo -3.69 -1.45 -1.88", "Mo -0.67 -4.46 -1.88", "Mo 2.22 4.47 -1.87", "N 3.82 -3.03 -1.55", "N -2.29 3.05 -1.57"]}, "heaped": {"shape": "three-dimensional", "raised_atoms": 1, "distances_between_neighbours_ang": [2.57, 2.57, 2.63, 2.72, 2.83, 2.83], "each_atom's_nearest_in_the_slab_ang": ["N 2.09", "Mo 2.69, Mo 2.69, Mo 2.74, Mo 2.78", "N 2.09", "Mo 4.11"], "heights_over_the_clean_slab's_highest_atom_but_H_ang": [1.72, 1.42, 1.72, 3.63], "largest_move_of_a_slab_atom_but_H_ang": 0.17, "bader_charge_e": -0.85, "atoms'_Hirshfeld_moments_muB": [0.0, 0.0, 0.0, 0.0], "moment_of_the_cell_muB": 0.0, "work_function_eV": 4.23, "binding_within_the_cluster_lifted_off_and_frozen_eV": 7.42, "binding_of_that_frozen_cluster_to_the_slab_eV": 8.09, "distance_to_its_periodic_image_ang": 9.3, "atoms_from_its_middle_ang": ["Pd -1.58 0.34 -0.40", "Pd 1.12 1.12 -0.70", "Pd 0.34 -1.58 -0.40", "Pd 0.12 0.12 1.51"], "nearest_slab_atoms_ang": ["N -1.90 1.27 -2.24", "N 1.27 -1.90 -2.24", "Mo -0.31 -0.31 -2.56", "Mo -0.26 2.69 -2.39", "Mo 2.69 -0.26 -2.39", "Mo -0.38 -3.39 -2.38", "Mo -3.39 -0.38 -2.38", "Mo 2.65 2.65 -2.45"]}}, "lone_adatom": {"binding_against_the_free_atom_eV": {"PBEsol": 4.47, "r²SCAN+rVV10": 4.39, "RPBE": 3.34}, "in_PBEsol": {"each_atom's_nearest_in_the_slab_ang": ["Mo 2.69, Mo 2.69, Mo 2.75, Mo 2.75"], "heights_over_the_clean_slab's_highest_atom_but_H_ang": [1.45], "largest_move_of_a_slab_atom_but_H_ang": 0.06, "bader_charge_e": -0.52, "atoms'_Hirshfeld_moments_muB": [0.0], "moment_of_the_cell_muB": 0.0, "work_function_eV": 3.97}}, "free_atom's_unpaired_electrons": {"PBEsol": 0.0, "r²SCAN+rVV10": 0.0, "RPBE": 0.0}, "bulk_metal_cohesive_energy_eV": {"PBEsol": 4.44, "r²SCAN+rVV10": 4.44, "RPBE": 3.09}, "clean_slab_in_PBEsol": {"work_function_eV": 3.91}, "other_runs": "Those of the lone adatom, the clean slab and the other references are in this pair's record of two atoms, and each smaller cluster's in its own.", "notes_on_the_results": {"doubts": ["With 2 Pd a reacted structure lies lower in PBEsol, so the intact ones that the energies use are only metastable.", "The clean slab is magnetic in r²SCAN+rVV10, which may be an artefact, and the energies there include whatever of that magnetism the metal quenches."]}, "run_times": ["relaxations with a learned potential, and not DFT, 5 runs (100 atoms): 1 to 11 s each on one shared H100.", "search for a cluster's structures on the learned potential PET-MAD-S v1.6.0 (100 atoms): 630 s on 8 vCPUs (AMD EPYC).", "search for a cluster's structures on the learned potential PET-OMat-S v1.0.0 (100 atoms): 338 s on 8 vCPUs (Intel Xeon).", "PBEsol points of a first look at a cluster, in the DFT code, 5 runs (100 atoms): 84 to 197 s each on 8 vCPUs (AMD EPYC, AMD EPYC 9755, Intel Xeon).", "PBEsol points of a first look at a cluster (first steps chosen on PET-MAD-S v1.6.0, corrected to them), in the DFT code, 7 runs (100 atoms): 125 to 542 s each on 8 vCPUs (AMD EPYC, AMD EPYC 9755, Intel Xeon).", "PBEsol points of a first look at a cluster (first steps chosen on PET-OMat-S v1.0.0, corrected to them), in the DFT code, 7 runs (100 atoms): 98 to 342 s each on 8 vCPUs (AMD EPYC, AMD EPYC 9755, Intel Xeon).", "PBEsol points that relax a cluster (first steps chosen on PET-MAD-S v1.6.0, corrected to them), in the DFT code, 4 runs (100 atoms): 175 to 603 s each on 8 vCPUs (Intel Xeon).", "PBEsol points that relax a cluster (first steps chosen on PET-OMat-S v1.0.0, corrected to them), in the DFT code, 3 runs (100 atoms): 565 to 893 s each on 8 vCPUs (Intel Xeon).", "PBEsol points that relax a cluster, with the search for lower states (first steps chosen on PET-MAD-S v1.6.0, corrected to them), in the DFT code (100 atoms): 460 s on 32 vCPUs (Intel Xeon).", "PBEsol points that relax a cluster, with the search for lower states (first steps chosen on PET-OMat-S v1.0.0, corrected to them), in the DFT code (100 atoms): 694 s on 32 vCPUs (AMD EPYC).", "r²SCAN+rVV10 points that relax a cluster, with the search for lower states (first steps chosen on PET-MAD-S v1.6.0, corrected to them), in the DFT code (100 atoms): 1,979 s on 32 vCPUs (AMD EPYC).", "RPBE points that relax a cluster, with the search for lower states (first steps chosen on PET-MAD-S v1.6.0, corrected to them), in the DFT code (100 atoms): 607 s on 32 vCPUs (AMD EPYC).", "PBEsol single points of a cluster lifted off its slab, with the search for lower states, in the DFT code, 2 runs (4 atoms): 41 to 89 s each on 8 vCPUs (AMD EPYC, Intel Xeon).", "r²SCAN+rVV10 points that relax a cluster, with the search for lower states (first steps chosen on PET-OMat-S v1.0.0, corrected to them), in the DFT code (100 atoms): 2,116 s on 32 vCPUs (AMD EPYC).", "RPBE points that relax a cluster, with the search for lower states (first steps chosen on PET-OMat-S v1.0.0, corrected to them), in the DFT code (100 atoms): 628 s on 32 vCPUs (AMD EPYC)."]}